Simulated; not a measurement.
{"formula": "AgCr4SnSe8", "space_group": "F-43m", "property": "phonon spectrum", "method": {"name": "harmonic phonons by finite displacements in r²SCAN", "program": "The DFT code for the forces and phonopy 4.13 for the interpolation, with our own scripts for the force constants and sums", "known_error": "In our tests on crystals that r²SCAN makes magnetic metals, the highest optical frequency at Γ, without any longitudinal shift, was typically 4% from the measured one and at worst 19% (12 crystals), but it gave a stable ferromagnet (hcp Co) a large imaginary mode in two programs."}, "notes": ["The force constants are from frozen waves at 3 distinct wavevectors, on a superlattice that is at least 15 Å across.", "The electrons are smeared by 0.15 eV, which weakens any anomaly that comes from the Fermi surface.", "The sums over the modes are given whether or not the crystal survives to each temperature, and leave out anharmonicity, thermal expansion, the electrons' part and the spins' part.", "The k-points can move a metal's low modes far: in our tests a denser mesh raised one by half in one metal, and made a large imaginary one real in another.", "An instability that the Fermi surface causes between the calculated wavevectors could be missed, as could a weak one to a uniform strain.", "The Debye temperature is that of a Debye spectrum with the same mean frequency, and can lie far from the usual one, which rests on the sound waves.", "The dispersion's lines are in the reciprocal axes of the conventional cell, and run from Γ up to the wave that doubles the primitive cell. A point with * is interpolated, which is least sure for the lowest branches, and can make a real mode imaginary.", "The values leave out spin–orbit coupling.", "The remaining notes are on the crystal's structure and ground state.", "Without a U, r²SCAN can turn an insulating sulfide or selenide with moments into a metal, as r²SCAN did GaV₄S₈ in our tests, though most such metals had no gap in HSE06 either.", "r²SCAN can give a metal moments that are too large, or that the real one lacks, and can choose the wrong order."], "values": {"has_imaginary_modes": false, "highest_frequency_cm-1": 277, "optical_frequencies_at_gamma_cm-1": [74, 74, 74, 77, 77, 77, 87, 87, 87, 134, 134, 134, 139, 139, 143, 143, 152, 152, 152, 179, 179, 179, 198, 198, 198, 200, 209, 226, 226, 233, 233, 233, 252, 252, 252, 272, 272, 272, 275], "frequencies_at_zone_boundary_cm-1": {"L": [39, 39, 57, 57, 75, 78, 78, 79, 88, 106, 110, 111, 111, 118, 118, 140, 140, 142, 145, 145, 148, 155, 155, 175, 178, 178, 196, 196, 208, 217, 229, 229, 229, 237, 237, 249, 249, 251, 258, 258, 267, 277], "X": [53, 53, 57, 57, 76, 82, 82, 91, 95, 104, 105, 108, 108, 117, 123, 123, 137, 139, 142, 148, 156, 156, 159, 173, 178, 178, 196, 196, 210, 219, 228, 228, 231, 236, 236, 250, 251, 251, 259, 261, 261, 270]}, "dispersion_cm-1": {"(ζ, 0, 0)": {"ζ = 0": [0, 0, 0, 74, 74, 74, 77, 77, 77, 87, 87, 87, 134, 134, 134, 139, 139, 143, 143, 152, 152, 152, 179, 179, 179, 198, 198, 198, 200, 209, 226, 226, 233, 233, 233, 252, 252, 252, 272, 272, 272, 275], "ζ = 1/2*": [30, 30, 57, 68, 68, 73, 80, 80, 82, 94, 95, 95, 127, 130, 134, 134, 141, 142, 145, 151, 151, 153, 163, 178, 178, 178, 197, 197, 209, 215, 226, 228, 232, 234, 234, 251, 251, 251, 265, 267, 267, 273], "ζ = 1": [53, 53, 57, 57, 76, 82, 82, 91, 95, 104, 105, 108, 108, 117, 123, 123, 137, 139, 142, 148, 156, 156, 159, 173, 178, 178, 196, 196, 210, 219, 228, 228, 231, 236, 236, 250, 251, 251, 259, 261, 261, 270]}, "(ζ, ζ, 0)": {"ζ = 0": [0, 0, 0, 74, 74, 74, 77, 77, 77, 87, 87, 87, 134, 134, 134, 139, 139, 143, 143, 152, 152, 152, 179, 179, 179, 198, 198, 198, 200, 209, 226, 226, 233, 233, 233, 252, 252, 252, 272, 272, 272, 275], "ζ = 1/2*": [39, 43, 60, 63, 73, 74, 78, 84, 86, 92, 98, 112, 118, 127, 132, 138, 138, 141, 141, 145, 148, 156, 157, 176, 178, 178, 195, 197, 210, 216, 227, 228, 229, 236, 238, 249, 251, 252, 258, 261, 267, 274], "ζ = 1": [53, 53, 57, 57, 76, 82, 82, 91, 95, 104, 105, 108, 108, 117, 123, 123, 137, 139, 142, 148, 156, 156, 159, 173, 178, 178, 196, 196, 210, 219, 228, 228, 231, 236, 236, 250, 251, 251, 259, 261, 261, 270]}, "(ζ, ζ, ζ)": {"ζ = 0": [0, 0, 0, 74, 74, 74, 77, 77, 77, 87, 87, 87, 134, 134, 134, 139, 139, 143, 143, 152, 152, 152, 179, 179, 179, 198, 198, 198, 200, 209, 226, 226, 233, 233, 233, 252, 252, 252, 272, 272, 272, 275], "ζ = 1/4*": [24, 24, 53, 68, 68, 76, 77, 77, 83, 85, 97, 97, 128, 128, 139, 140, 140, 141, 144, 144, 155, 155, 168, 178, 178, 178, 197, 197, 207, 214, 227, 227, 231, 235, 235, 251, 251, 252, 266, 266, 269, 276], "ζ = 1/2": [39, 39, 57, 57, 75, 78, 78, 79, 88, 106, 110, 111, 111, 118, 118, 140, 140, 142, 145, 145, 148, 155, 155, 175, 178, 178, 196, 196, 208, 217, 229, 229, 229, 237, 237, 249, 249, 251, 258, 258, 267, 277]}}, "density_of_states": {"bin_width_cm-1": 20, "percent_of_modes": [0, 2, 5, 10, 8, 7, 9, 15, 8, 5, 5, 12, 10, 7]}, "mean_frequency_cm-1": 161, "mean_frequency_by_element_cm-1": {"Ag": 87, "Cr": 214, "Sn": 123, "Se": 149}, "debye_temperature_of_the_mean_frequency_K": 309, "widest_gap_cm-1": 8, "branch_groups": [{"branches": 30, "range_cm-1": [0, 219], "kinetic_energy_percent": {"Se": 70}}, {"branches": 5, "range_cm-1": [226, 240], "kinetic_energy_percent": {"Cr": 75, "Se": 25}}, {"branches": 7, "range_cm-1": [248, 277], "kinetic_energy_percent": {"Cr": 76, "Se": 24}}], "zero_point_energy_meV_per_atom": 30.0, "vibrational_free_energy_meV_per_atom": {"50 K": 29, "100 K": 25, "200 K": 5, "298 K": -26, "600 K": -165, "1000 K": -408}, "vibrational_entropy_J_per_K_mol_atoms": {"50 K": 4.1, "100 K": 12.3, "200 K": 25.8, "298 K": 34.9, "600 K": 51.8, "1000 K": 64.4}, "isochoric_heat_capacity_J_per_K_mol_atoms": {"50 K": 7.7, "100 K": 16.1, "200 K": 22.0, "298 K": 23.5, "600 K": 24.6, "1000 K": 24.8}, "isochoric_specific_heat_at_298_K_J_per_g_K": 0.309, "mean_on_site_force_constant_N_per_m": {"Ag": 58, "Cr": 153, "Sn": 130, "Se": 118}, "rms_displacement_along_one_axis_at_298_K_Å": {"Ag": 0.123, "Cr": 0.094, "Sn": 0.099, "Se": 0.098}, "rms_displacement_along_one_axis_at_0_K_Å": {"Ag": 0.046, "Cr": 0.044, "Sn": 0.039, "Se": 0.042}}, "structure": {"cell": {"a": 10.845}, "sites": [["Ag", "4a", 0, 0, 0], ["Cr", "16e", 0.6296, 0.6296, 0.6296], ["Sn", "4c", 0.25, 0.25, 0.25], ["Se", "16e", 0.3917, 0.3917, 0.3917], ["Se", "16e", 0.8612, 0.8612, 0.8612]], "relaxed_in": "r²SCAN", "starting_structure": "a guess, made by putting other elements into another crystal's structure, and relaxing or resizing it with learned potentials"}, "ground_state": {"method": "r²SCAN", "program": "dft", "energy_above_hull_meV_per_atom": 5, "magnetic_order": "ferromagnetic"}, "notes_on_the_results": {"notes": ["The zone's boundary is listed only where a wave doubles the cell. The softest mode there has 59% of its kinetic energy on Se, 19% on Cr and 13% on Ag, and moves the atoms mostly across the wavevector.", "The forces are those of its calculated ferromagnetic order at 0 K."]}, "run_times": {"this_property": ["r²SCAN single point (14 atoms, 128 k-points, spin-polarised): 31 s on 4 vCPUs (AMD EPYC).", "r²SCAN single point, 24 runs (spin-polarised): from 42 s (14 atoms, 128 k-points) to 3.0 min (28 atoms, 64 k-points) on 16 vCPUs (AMD EPYC), summing to 51 min.", "phonopy, phonon spectrum and thermal properties from given force constants (14 atoms): 2 s on 4 vCPUs (AMD EPYC).", "phonopy, phonon density of states from given force constants (14 atoms): 2 s on 4 vCPUs (Intel Xeon).", "phonopy, phonon dispersion from given force constants (14 atoms): 1 s on 4 vCPUs (AMD EPYC).", "Together these used 14 vCPU-hours."]}}